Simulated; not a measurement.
{"what": "One F atom of 5 eV hits a free monolayer of h-BN, along the normal, as an ion from a plasma would", "aimed_at": "point 1 of an evenly scattered sequence", "series": "Other records change one of the energy, the projectile, the angle, the aim and the surface.", "method": "Born–Oppenheimer dynamics on r²SCAN forces from plane-wave PAW DFT in VASP, at a cutoff of 400 eV, with the PAW files B_GW, N_GW_new and F_GW_new, the Γ point, Gaussian smearing of 0.08 eV and no dipole correction. Our script moved the atoms by velocity Verlet, with a varying time step. The slab was relaxed in r²SCAN, to forces of 0.01 eV/Å, and starts at rest, with no thermal or zero-point motion. The F arrives as a neutral atom with 5 eV far from the surface, and stands for an ion that has been neutralised on its way in. It starts spin-polarised, and the total spin is free to change. Atoms over 8.1 Å to the side of the first contact have a weak friction, which takes up what would have spread sideways, unless the projectile has touched them or they're off their sites. Spin-polarised states are tried as atoms come loose. They're also tried every 70 steps while a bond is broken. If a trial's state is lower, and the atom or group that gains the moment is loose, that gets the difference back as motion, having been pulled back by too high a state. Otherwise the difference is lost. Whatever comes clear of the slab is taken out of the cell, and its energy is corrected for the rest of its way by calculating it and the slab apart. The run ends 60 fs after the last atom had 1 eV or was on its way out, or at a limit of time or steps. It goes on for up to 510 fs after the hardest collision while a halogen, or a projectile heavier than He, is driven in and most of the energy is potential, since it may then rebound. If a bond has changed, or the slab has gained or lost an atom, it's then relaxed with its back held, which is a sudden quench.", "surface": "The sheet has the bulk crystal's lattice, and hangs free. The cell is B₇₅N₇₅, over 406 Å², and 0.0 Å thick.", "known_errors": "This is one trajectory, and no yield or mean. The first collision changes smoothly with the aim and the energy, but what leaves and what damage stays can change wholly with a shift of a few tenths of an Å, as a real surface's vibrations would bring. The surface is undamaged, where one under a plasma is soon disordered. The electrons stay in their ground state, so an ion's neutralisation energy and any heating of the electrons are left out. The usual cells' sizes and frictions were tested with the learned potential NEP89 and a ZBL repulsion, on 780 impacts of Ar at 25 to 75 eV on 13 surfaces, against cells of about 800 to 1,500 atoms, which for the amorphous ones were wider but no deeper. The projectile's fate was the same in 97%, and the energy that it kept differed by a mean 0.4% of the impact's. Where either cell lost an atom off its top, both lost as many in about 70%. The counts of broken bonds differed by 28% of their mean. The sheet has no substrate, which would stiffen it, and could catch or send back what passes through. This sort of impact hasn't been checked against measurements.", "depths": "Depths count down from the host's top, which is the highest atom of its own elements in the slab at rest, outside any loose molecule, and are negative above that. Bonds are judged by distance.", "first_atoms_near_the_line_of_flight_in_r²SCAN": [{"atom": "B", "depth_Å": 0.0, "off_the_line_by_Å": 0.71, "bonded_to": "3 N", "its_shortest_bond_Å": 1.44, "Bader_charge_e": 2.21}, {"atom": "N", "depth_Å": 0.0, "off_the_line_by_Å": 0.73, "bonded_to": "3 B", "its_shortest_bond_Å": 1.44, "Bader_charge_e": -2.22}, {"atom": "N", "depth_Å": 0.0, "off_the_line_by_Å": 1.88, "bonded_to": "3 B", "its_shortest_bond_Å": 1.44, "Bader_charge_e": -2.22}, {"atom": "B", "depth_Å": 0.0, "off_the_line_by_Å": 1.89, "bonded_to": "3 N", "its_shortest_bond_Å": 1.44, "Bader_charge_e": 2.22}], "outcome_in_r²SCAN": "The F stays, and once relaxed lies 1.9 Å above the host's top, bonded to 1 B (1.44 Å). Nothing leaves within 238 fs. Once relaxed, the slab's remaining atoms are within 0.6 Å of their places, and no bond between them is broken or new.", "the_trajectory_in_r²SCAN": {"fs": 238, "steps": 116, "the_projectile's_greatest_depth_Å": -1.09, "its_closest_approaches_Å": {"B": 1.22, "N": 1.56}, "greatest_kinetic_energy_of_one_of_the_slab's_atoms_eV": {"B": {"in_the_trajectory": 0.82, "from_a_head-on_collision_of_two_free_atoms": 4.62}, "N": {"in_the_trajectory": 2.9, "from_a_head-on_collision_of_two_free_atoms": 4.89}}, "where_the_energy_is_at_the_end_eV": {"the_motion_of_all_that_left": 0.0, "the_motion_of_all_that_stayed": 2.37, "potential_energy": 1.74, "taken_up_by_friction": 0.9, "lost_by_the_total's_error": -0.01}, "some_steps": {"columns": ["fs", "the projectile's depth, Å", "its kinetic energy, eV", "its nearest atom, Å", "the slab's kinetic energy, eV", "the potential energy, eV"], "rows": [[1.2, -2.96, 5.46, "B 3.04", 0.0, -0.47], [9.6, -2.33, 5.75, "B 2.42", 0.02, -0.77], [17.8, -1.7, 5.63, "B 1.80", 0.08, -0.72], [27.7, -1.13, 0.7, "B 1.23", 2.02, 2.25], [33.8, -1.11, 0.15, "B 1.36", 4.1, 0.69], [74.4, -1.33, 0.02, "B 1.50", 2.58, 2.36], [115.0, -1.39, 0.17, "B 1.31", 3.22, 1.48], [156.8, -1.38, 0.23, "B 1.70", 2.63, 1.85], [198.7, -1.49, 0.23, "B 1.62", 3.1, 1.16]]}}, "the_hardest_collision": {"about": "The step with the greatest force on the projectile, before anything had left. Its potential energy counts from the slab at rest and the projectile far away, and is a single point in each method on r²SCAN's structures.", "fs": 27.7, "depth_Å": -1.13, "nearest_atom": "B", "distance_Å": 1.23, "r²SCAN_force_eV_per_Å": 16.9, "the_projectile's_kinetic_energy_eV": 0.7, "potential_energy_eV": {"r²SCAN": 2.25, "r²SCAN+rVV10": 2.18, "PBEsol": 1.73, "RPBE": 2.69, "HSE06": 2.42}, "the_methods'_spread": "0.96 eV, which is 19% of the impact's energy", "potential_energy_in_tests_eV": {"r²SCAN with more k-points": 2.25}}, "afterwards": {"about": "The slab was relaxed in r²SCAN to forces of 0.07 eV/Å, which can leave a few tenths of an eV of strain. The lasting energy is that of this slab over the untouched slab's and the free projectile's. The other methods' are single points on r²SCAN's structures. One k-point couples the damage to its periodic images, so each method's value includes +0.02 eV, by which a shifted 2×2 mesh changes r²SCAN's on the same structures. Places are given less the layer's own drift and ripples.", "lasting_energy_eV (negative is downhill)": {"r²SCAN": -1.4, "r²SCAN+rVV10": -1.46, "PBEsol": -2.07, "RPBE": -1.55}, "methods_on_its_sign": "they agree", "net_moment_before_and_after_μB": [0.0, 1.0], "the_projectile's_place": "0.56 0.36 1.90"}, "starting_structure": {"about": "36 atoms at and beneath the first contact, relaxed in r²SCAN. All places are in Cartesian Å, with x and y from the aim, and z from the host's top. The line of flight crosses x = y = 0 at z = 2.00.", "cell": [[18.754, -10.828, 0.0], [0.0, 21.655, 0.0], [0.0, 0.0, 14.0]], "r²SCAN_gap_on_these_k-points_eV": 5.44, "atoms": ["B 0.60 0.39 0.00", "N -0.65 -0.33 0.00", "N 1.85 -0.33 0.00", "B -0.65 -1.77 0.00", "N 0.60 1.84 0.00", "B -1.90 0.39 0.00", "B 1.85 -1.77 0.00", "N 0.60 -2.50 0.00", "B -0.65 2.56 0.00", "N -1.90 1.84 0.00", "B 3.10 0.39 0.00", "N -1.90 -2.50 0.00", "B 1.85 2.56 0.00", "N -3.15 -0.33 0.00", "N 3.10 1.84 0.00", "B -3.15 -1.77 0.00", "N 3.10 -2.50 0.00", "B 0.60 -3.94 0.00", "N -0.65 4.00 0.00", "B -3.15 2.56 0.00", "N 4.35 -0.33 0.00", "B -1.90 -3.94 0.00", "N 1.85 4.00 0.00", "B -4.40 0.39 0.00", "B 4.35 -1.77 0.00", "N -0.65 -4.66 0.00", "B 0.60 4.72 0.00", "N -4.40 1.84 0.00", "B 3.10 -3.94 0.00", "N 1.85 -4.66 0.00", "B 4.35 2.56 0.00", "N -4.40 -2.50 0.00", "B -1.90 4.72 0.00", "N -3.15 4.00 0.00", "B 5.60 0.39 0.00", "N -3.15 -4.66 0.00"]}, "run_times": ["r²SCAN relaxation in VASP (150 atoms): 1,069 s on 32 vCPUs (AMD EPYC).", "single points of a free atom or molecule in VASP, in several spin states (r²SCAN) (1 atoms): 80 s on 16 vCPUs (AMD EPYC).", "a leg of a r²SCAN trajectory in VASP, 5 runs (151 atoms): 4,514 to 7,439 s each on 32 vCPUs (AMD EPYC).", "single points in VASP (r²SCAN, r²SCAN+rVV10, PBEsol, RPBE), 3 runs (150 to 151 atoms): 364 to 555 s each on 32 vCPUs (AMD EPYC, Intel Xeon).", "single points of a free atom or molecule in VASP, in several spin states (r²SCAN, r²SCAN+rVV10, PBEsol, RPBE) (1 atoms): 267 s on 16 vCPUs (AMD EPYC).", "r²SCAN relaxation in VASP, after an impact (151 atoms): 5,121 s on 32 vCPUs (Intel Xeon).", "single point in VASP (r²SCAN), 3 runs (150 to 151 atoms): 691 to 1,567 s each on 32 vCPUs (AMD EPYC).", "r²SCAN single point in VASP, with Bader's charges by critic2 (150 atoms): 297 s on 32 vCPUs (Intel Xeon).", "single points in VASP (r²SCAN, HSE06), 2 runs (150 to 151 atoms): 1,042 to 1,256 s each on 32 vCPUs (AMD EPYC).", "single points of a free atom or molecule in VASP, in several spin states (r²SCAN, HSE06) (1 atoms): 65 s on 16 vCPUs (AMD EPYC)."]}